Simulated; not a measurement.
{"reaction": "Co(CH2CHCH2)(CO)3 + Al(CH3)2Cl → CoCl(CO)3 + Al(CH2CHCH2)(CH3)2", "what": "Exchange of ligands in the gas: CH2CHCH2 on Co changes places with Cl on the Al of Al(CH3)2Cl.", "abbreviations": {"CH2CHCH2": "allyl"}, "about": "One reaction of two uncharged molecules in the gas. The first is a precursor for atomic layer or chemical vapour deposition, a fragment of one or the product of its earlier exchanges, and the other a co-reactant, etchant, by-product or radical that it may meet. Such reactions run where doses overlap, and are only analogues of those on a surface. The reaction was listed by rule, so the same pair may react faster in another way, and its molecules may never have been made. Each is taken as a monomer, though some, such as BH3 and many of Al's, dimerise. Formulas show which atoms are joined, and no multiple bonds.", "method": {"program": "PySCF 2.15.1, in Gaussian basis sets with density fitting. Elements beyond Kr have scalar-relativistic core potentials, and lighter ones no relativity.", "search": "The learned potential OrbMol-v2 searched each molecule's shapes, conformers and spins. It sought the path from random guesses with the bonds half made, and by drawing the free molecules together, and followed each saddle down on both sides. Isomers of one complex are taken to interconvert freely.", "structures": "The lowest few forms of each molecule and the lowest path's saddles were relaxed in ωB97X-D3(BJ), in def2-TZVP with def2-SVP on C and H. So were that path's intermediates, and the reactants' complex and the deepest one where the potential binds them by over 34 kJ/mol, in one whole spin. That functional also gave the harmonic vibrations (by finite differences), the dipoles, the Mayer bond orders and the Hirshfeld charges, whose free atoms are spherical, spin-restricted Hartree–Fock ones.", "energies": "Single points on those structures in def2-TZVPD, with no counterpoise correction. ωB97M-V is the main method, and each molecule has the spin that is lowest in it. Open shells are unrestricted, and so is a singlet saddle, pair's complex or molecule with a partly filled d shell, where ωB97X-D3(BJ) finds that lower. Those states were tested for stability only in that functional, from which the others start. The d⁰ molecules of Cr, Ru and Os were tested too, unless a doubt says otherwise, but are taken as open shells only where all four functionals prefer that by 8 kJ/mol or more, since exact exchange favours it. Other singlet molecules are restricted and untested. r²SCAN has no exact exchange, and usually puts barriers too low. Spin–orbit coupling is left out, but for the levels of free O, OH and halogen atoms, which are from separate first-order PBE0 runs in our DFT code.", "CCSD(T)": "On restricted Hartree–Fock orbitals with a frozen core, in def2-TZVPP, plus MP2's change on going to def2-QZVPP. It isn't extrapolated to a complete basis. Transition metals' outer s and p shells, and the d shells of Ga to Br and In to I, are correlated in these valence bases with no counterpoise correction, which overbinds their saddles and complexes (by up to 26 kJ/mol, or 39%, in a few tests in MP2).", "thermal_terms": "Ideal gases at 1 bar, of rigid rotors with unscaled harmonic vibrations, each in one conformer. The entropy of modes under about 100 cm⁻¹ is damped by Grimme's formula. All the methods share these terms.", "rates": "Transition-state theory from the free reactants over each saddle, with Eckart's tunnelling. That is in series with their meeting, as hard spheres 5 Å across, and with the products' parting, by detailed balance with such a meeting (or for a single product, with its falling apart at kT/h). They're forward rates, in the limit of high pressure, with any complex in a steady state. An error of 10 kJ/mol changes one eightfold at 300 °C. The shared entropies' error can be tenfold too, and isn't in the spread."}, "known_errors": ["Against measurements on small molecules, ωB97M-V missed three of our five marks. Its reaction enthalpies are off by 7 kJ/mol on average (8%) in 27 cases with no transition metal, which passed, and by 20 (24%) in 14 with one, which missed. Its 16 rates of abstraction are off threefold on average, which passed. Its 12 other rates are off twentyfold, and their changes between like cases by 106%, which missed. The worst are its only two of transition metals: Ti(NMe2)4 with NH3 is ten million times too slow, for no known reason, and Fe(CO)4 with H2, which changes spin, 20,000 times too fast. Its 20 activation energies are off by 7 kJ/mol (42%), which missed. In that order CCSD(T), which lacks that Ti case, is off by 6%, 16%, elevenfold, eightfold and 21%. Four more cases have no calculated rate. Nearly all the rates are of silanes and germanes, and none is of Mo, W, Ru, Rh or Ir, nor of an exchange between centres, a silylation, an addition to an oxo or a transfer of O.", "In 47 random cases with a rate, most of them small, a separate search from other random starts gave one over ten times higher in 1 (2%), by 300,000 times, and over ten times lower in 2.", "DFT refines only the potential's lowest saddle for a stage, unless that fails. "], "molecules": {"Co(CH2CHCH2)(CO)3": {"spin": "singlet", "reacting_bonds": ["Co–C 1.99 Å, order 0.48; summed over that group's 3 donor atoms, 1.93"], "charges_e": ["Co -0.02"], "dipole_D": 1.75, "symmetry_number": 1}, "Al(CH3)2Cl": {"spin": "singlet", "reacting_bonds": ["Al–Cl 2.11 Å, order 1.14"], "charges_e": ["Al +0.58"], "dipole_D": 2.18, "symmetry_number": 2}, "CoCl(CO)3": {"spin": "triplet", "reacting_bonds": ["Co–Cl 2.15 Å, order 0.94"], "charges_e": ["Co +0.06"], "dipole_D": 4.51, "symmetry_number": 3}, "Al(CH2CHCH2)(CH3)2": {"spin": "singlet", "reacting_bonds": ["Al–C 2.00 Å, order 0.89; summed over that group's 3 donor atoms, 1.48"], "charges_e": ["Al +0.49"], "dipole_D": 0.7, "symmetry_number": 1}}, "reaction_enthalpy_at_298_K_kJ_mol": {"ωB97M-V": 74.2, "PW6B95-D3(BJ)": 78.5, "PBE0-D3(BJ)": 88.8, "r²SCAN-D4": 147.6, "CCSD(T)": 162.7, "range": "88.5 kJ/mol, 80% of their mean size", "signs": "agree"}, "of_which_zero_point_kJ_mol": -10.6, "reaction_entropy_at_298_K_J_mol_K": 41.6, "ωB97M-V_reaction_free_energy_at_1_bar_kJ_mol": {"100 °C": 58.8, "200 °C": 54.6, "300 °C": 50.2, "400 °C": 45.8}, "paths": [{"whole_spin": "singlet", "tries": 64, "path": "The lowest found, which DFT didn't confirm whole, so it has no rate. A lower one may exist.", "stages": [{"saddle_between": "the reactants' complex and an intermediate with both the old and the new bonds, by descents on the potential, whose saddle is like this one", "imaginary_mode_cm-1": "42i", "enthalpy_over_the_free_reactants_at_298_K_kJ_mol": {"signs": "agree"}, "of_which_zero_point_kJ_mol": 0.5, "entropy_at_298_K_J_mol_K": -179.9, "parting": ["Co–C 2.00 Å, order 0.80; summed over that group's 3 donor atoms, 0.88", "Al–Cl 2.15 Å, order 1.02"], "forming": ["Co–Cl 3.82 Å, order 0.03", "Al–C 2.47 Å, order 0.31; summed over that group's 3 donor atoms, 0.51"], "charge_on_the_first_reactants_atoms_e": 0.2, "structure_Å": "Co 0.00 0.00 0.00; C 0.21 1.31 -1.50; H -0.46 2.17 -1.37; H 1.22 1.73 -1.63; C -0.19 0.59 -2.75; H 0.32 0.88 -3.69; C -1.09 -0.41 -2.84; H -1.27 -0.94 -3.78; H -1.61 -0.79 -1.95; C -0.35 -1.26 1.23; O -0.58 -2.07 2.00; C -0.74 1.35 0.94; O -1.08 2.24 1.56; C 1.45 -0.80 -0.68; O 2.44 -1.22 -1.06; Al -2.73 1.40 -3.21; C -1.90 2.98 -3.98; H -1.17 3.47 -3.32; H -2.68 3.73 -4.21; H -1.40 2.76 -4.94; C -3.88 0.22 -4.25; H -4.12 -0.72 -3.72; H -3.44 -0.04 -5.23; H -4.84 0.73 -4.46; Cl -3.29 1.57 -1.13"}, {"no_way_in": "The potential has a fall into an intermediate with both the old and the new bonds, but in ωB97X-D3(BJ) that starts 88 kJ/mol above the free products in their lowest states, so it says nothing of their barrier."}], "lowest_complexes_found": [{"what": "the reactants' complex", "enthalpy_over_the_free_reactants_at_298_K_kJ_mol": {"ωB97M-V": -40.5, "PW6B95-D3(BJ)": -42.7, "PBE0-D3(BJ)": -36.8, "r²SCAN-D4": -31.8, "range": "10.9 kJ/mol, 29% of their mean size", "signs": "agree"}, "entropy_at_298_K_J_mol_K": -192.4, "parting": ["Co–C 2.02 Å, order 0.48; summed over that group's 3 donor atoms, 1.94", "Al–Cl 2.16 Å, order 1.01"], "forming": ["Co–Cl 3.80 Å, order 0.00", "Al–C 3.09 Å, order 0.04"], "other_bonds_between_the_two": ["Co–Al 2.78 Å, order 0.24"], "charge_on_the_first_reactants_atoms_e": 0.29}, {"what": "an intermediate with both the old and the new bonds", "enthalpy_over_the_free_reactants_at_298_K_kJ_mol": {"ωB97M-V": 3.2, "PW6B95-D3(BJ)": 0.2, "PBE0-D3(BJ)": 1.0, "r²SCAN-D4": 11.0, "range": "10.8 kJ/mol, of values near zero", "signs": "too near zero to tell"}, "entropy_at_298_K_J_mol_K": -184.9, "parting": ["Co–C 2.05 Å, order 0.76; summed over that group's 3 donor atoms, 0.88", "Al–Cl 2.21 Å, order 0.81"], "forming": ["Co–Cl 2.42 Å, order 0.40", "Al–C 2.22 Å, order 0.51; summed over that group's 3 donor atoms, 0.69"], "charge_on_the_first_reactants_atoms_e": 0.12}]}, {"whole_spin": "triplet", "tries": 64, "path": "The lowest found. A lower one may exist.", "stages": [{"no_barrier": "On the potential the free reactants can fall together into the products' complex with no barrier. ωB97X-D3(BJ) single points at 15 places on that approach, from +72 to -37 kJ/mol over those molecules in their lowest spins, show none over 4 kJ/mol, though one between two of them wouldn't show, and that functional and basis tend to bind more than ωB97M-V does."}]}], "rates": {"whole_spin": "triplet", "no_saddle": "The methods enter only by the reaction's free energy, so their agreement says nothing of the rate's error.", "°C": [100, 200, 300, 400], "log10_rate_constant_cm3_per_molecule_and_s": {"ωB97M-V": [-17.8, -15.5, -14.0, -13.0], "PW6B95-D3(BJ)": [-18.4, -16.0, -14.4, -13.3], "PBE0-D3(BJ)": [-19.8, -17.1, -15.4, -14.1], "r²SCAN-D4": [-28.1, -23.6, -20.7, -18.7], "CCSD(T)": [-30.2, -25.3, -22.1, -19.8], "range": [12.4, 9.8, 8.1, 6.8]}, "ωB97M-V_log10_chance_per_collision": [-8.2, -6.0, -4.6, -3.6], "ωB97M-V_limited_at_300_°C_by": "the products' parting, so this is only a ceiling, and the need to line up can make the real rate far lower"}, "doubts": ["Some of these results are doubtful; see the notes after them."], "notes_on_the_results": {"doubts": ["CCSD(T) is unsure for Co(CH2CHCH2)(CO)3, whose T1 diagnostic is 0.052.", "The rate is the triplet path's, which the reactants in their lowest spins can reach only by a change of spin. That crossing wasn't calculated, and can make it far slower."]}, "run_times": ["search over shapes, conformers and spins, with the learned potential OrbMol-v2, 4 runs (8 to 17 atoms): 28 to 109 s each on 4 vCPUs (AMD EPYC).", "ωB97X-D3(BJ) relaxations and vibrations, and single points in four functionals, in PySCF, 2 runs (15 to 17 atoms): 401 to 2,497 s each on 8 vCPUs (AMD EPYC).", "ωB97X-D3(BJ) relaxations and vibrations, and single points in four functionals, in PySCF (10 atoms): 141 s on 4 vCPUs (AMD EPYC).", "ωB97X-D3(BJ) relaxations and vibrations, and single points in four functionals, in PySCF (8 atoms): 2,742 s on 16 vCPUs (AMD EPYC).", "search for a reaction's path, with the learned potential OrbMol-v2, 2 runs (25 atoms): 829 to 903 s each on 16 vCPUs (AMD EPYC).", "ωB97X-D3(BJ) saddle search and vibrations, and single points in four functionals, in PySCF (25 atoms): 3,673 s on 16 vCPUs (AMD EPYC).", "ωB97X-D3(BJ) single points along a path, in PySCF, 2 runs (25 atoms): 2,489 to 2,994 s each on 16 vCPUs (AMD EPYC).", "ωB97X-D3(BJ) relaxation of a complex, its vibrations, and single points in four functionals, in PySCF, 2 runs (25 atoms): 3,962 to 7,535 s each on 16 vCPUs (AMD EPYC).", "CCSD(T) in a triple-zeta basis, and MP2 in that and a quadruple-zeta one, in PySCF, 2 runs (8 to 15 atoms): 4,518 to 5,087 s each on 32 vCPUs (AMD EPYC).", "CCSD(T) in a triple-zeta basis, and MP2 in that and a quadruple-zeta one, in PySCF (10 atoms): 167 s on 8 vCPUs (AMD EPYC).", "CCSD(T) in a triple-zeta basis, and MP2 in that and a quadruple-zeta one, in PySCF (17 atoms): 924 s on 16 vCPUs (AMD EPYC)."]}